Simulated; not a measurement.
{"formula": "GaI2", "space_group": "C2/m", "property": "band gap", "method": {"name": "HSE06, without phonons or spin–orbit coupling, but for the values that name the coupling", "program": "dft", "known_error": "In our tests on 31 oxides and halides of Zn, Cd, Ga, In, Ge, Sn or Sb, HSE06's gap was nearly always narrower than the measured one, by 0.55 eV on average."}, "notes": ["HSE06's band edges were sought on its k-mesh, at points where the ground state's bands lie at or near their edges, and where its own levels pointed to a narrower gap. So a place that symmetry doesn't fix is usually taken from those bands, and is only rough.", "The change that spin–orbit coupling makes to the gap is from HSE06 made self-consistent with it.", "Coordinates of k are in the reciprocal axes of the conventional cell."], "structure": {"cell": {"a": 10.483, "b": 8.873, "c": 5.319, "beta": 99.11}, "sites": [["Ga", "4i", 0.069, 0, 0.3379], ["I", "4g", 0, 0.2221, 0], ["I", "4i", 0.311, 0, 0.4689]], "relaxed_in": "r²SCAN+rVV10", "starting_structure": "a guess, made by putting other elements into another crystal's structure, and relaxing or resizing it with learned potentials"}, "values": {"band_gap_eV": 2.32, "gap_type": "indirect", "valence_top_at": "near k = (0.39, 0.39, −0.47)", "conduction_bottom_at": "near k = (0.5, 0.03, −0.21)", "least_direct_gap_eV": 2.49, "least_direct_gap_at": "near k = (0.5, 0.03, −0.25)", "band_gap_with_spin_orbit_eV": 2.23, "least_direct_gap_with_spin_orbit_eV": 2.36}, "ground_state": {"method": "r²SCAN+rVV10", "program": "dft", "energy_above_hull_meV_per_atom": 0, "band_gap_eV": 1.83, "band_gap_with_spin_orbit_eV": 1.75, "magnetic_order": "none"}, "run_times": {"this_property": ["HSE06 single point with band energies, 2 runs (6 atoms): 16 s (50 k-points, bands at 6 k-points) and 17 s (18 k-points, bands at 4 k-points) on 16 vCPUs (Intel Xeon).", "HSE06+SOC single point with band energies (6 atoms, 18 k-points, bands at 4 k-points): 29 s on 16 vCPUs (AMD EPYC).", "Together these used 17 vCPU-minutes."]}}